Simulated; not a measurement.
{"material": "Fd-3m C(111) on R-3m GeSb₂Te₄(0001)", "family": "junctions of semiconductors and insulators", "design": {"substrate": "GeSb2Te4", "film": "C", "fit": 1}, "method": "One abrupt interface between two stoichiometric slabs in vacuum, at 0 K, with the film strained to the substrate. Indices are on the axes of each space group's standard setting. Each crystal was relaxed beforehand in r²SCAN+rVV10 in VASP. The learned potential PET-MAD ranked its faces and endings, and with D3 chose the arrangement, and but for magnetic metals and some other magnets set the film's thinning and inner displacements and each slab's far face, which DFT holds as they are. r²SCAN+rVV10 in our DFT code (PAW, 480 eV, dipole correction) relaxed up to 6 Å on each side of the interface, and the same atoms of each slab alone, for up to three pairs of endings. The values are those of the pair with the highest work of separation less the cost of its two cuts, which is the potential's less what the bare slabs gain in DFT. A bare slab of diamond, Si, Ge or SiC is then run again, as a single point, from parallel spins on its atoms that lack a fourth neighbour. If that lowers it by over 0.02 J/m², the joined cell is run from the same start. A cell that spin lowers by over 0.005 J/m², and leaves with a force of over 0.3 eV/Å, is relaxed again with it, and each cell's lowest state counts. That is done for the first pair of endings, and for any other that trails it by less than the first's bare slabs gain plus 0.15 J/m², and their ranking then counts each joined cell's gain too. Band edges are those of the unstrained bulk crystals in HSE06, plus any spin–orbit shift, lined up by the atoms' potentials in each slab's middle, and followed to the interface along any field there. The spin–orbit shifts of GeSb₂Te₄ are HSE06's own, on that build. They're how far the whole zone's edges move, against the mean potential, when the coupling is turned on.", "check_against_measurements": {"summary": "The valence offsets were compared with published measurements on 103 pairs, whatever face was measured, and the conduction offsets on 40, many of them derived from measured gaps. They were 0.91 and 0.93 eV off (root mean square). Half of the valence offsets were within 0.38 eV, but 19 missed by over 1 eV, and the worst by 3.9 eV. Sorted afterwards, those with a face that is said to be made neutral by a partly filled plane, or with a warning of a field, did no better than predicting no change, and those with a gap of over 6 eV were about 1.2 eV off. The work and the dipole are unchecked. About a fifth of the library was added after this comparison: most of its magnets, ordered alloys and semimetals, every crystal of over 24 atoms, and those with Pr, Nd or a noble gas.", "properties": {"valence offset": {"bar": "missed, with a mean error in a change of 0.92 eV, against a bar of 0.35 and 1.76 for predicting no change", "least_change_taken_as_resolved": "0.95 eV"}, "conduction offset": {"bar": "missed, with a mean error in a change of 0.70 eV, against a bar of 0.35 and 1.42 for predicting no change", "least_change_taken_as_resolved": "0.95 eV"}}}, "known_limit": "Our DFT code often warns that a k-mesh, which is shifted off Γ, lacks the crystal's symmetry. For 107 bulk crystals with that warning, the HSE06 gaps were within 0.1 eV of VASP's. Its effect on the slabs is untested.", "warnings": ["GeSb₂Te₄ is a small ordered cell, which stands for a crystal whose mixed atoms are usually disordered. Its gap and band edges may differ from a random one's by a few tenths of an eV.", "Nothing tests how far the two crystals would react in time, or whether this interface could be grown. Other faces, endings or oxygen contents can give very different values."], "caution": "Some of these results are doubtful; see the notes after them.", "substrate": {"formula": "GeSb2Te4", "space_group": "R-3m", "lattice_lengths_A": [4.26, 4.26, 41.25], "face": "(0001)", "cells_in_the_ending": 1, "outer_planes_before_relaxing": "Te, Sb at 1.7 Å", "on_the_relaxed_bare_face": "each element's outermost atom lies at a depth of 0.0 Å for Te, 1.7 Å for Sb and 5.4 Å for Ge", "hse06_gap_eV": 0.12, "r2scan_rvv10_gap_without_spin_orbit_coupling_eV": 0.31, "spin_orbit_coupling_included": true, "bare_ionisation_energy_eV": 4.6, "bare_electron_affinity_eV": 4.47}, "film": {"formula": "C", "space_group": "Fd-3m", "lattice_lengths_A": [3.559, 3.559, 3.559], "face": "(111)", "cells_in_the_ending": 1, "outer_planes_before_relaxing": "C, C at 0.5 Å, C at 2.1 Å, C at 2.6 Å", "note": "The lattice lengths are the unstrained crystal's, and the bare levels the strained film's.", "hse06_gap_eV": 5.3, "r2scan_rvv10_gap_without_spin_orbit_coupling_eV": 4.34, "spin_orbit_coupling_included": false, "bare_ionisation_energy_eV": 6.16, "bare_electron_affinity_eV": 0.86}, "fit": "3 cells of C(111) on 1 of GeSb₂Te₄(0001), with [11-2] along [1-210], in 15.7 Å² and 59 atoms; the film is strained by −2.3% and −2.3% in the plane and +0.3% along its normal", "values": {"valence_offset_eV": null, "conduction_offset_eV": null, "work_of_separation_J_per_m2": null, "shortest_distance_across_A": null, "interface_dipole_eV": null, "alignment": null}, "standard_errors": {}, "definitions": {"valence_offset_eV": "The film's valence edge less the substrate's.", "conduction_offset_eV": "The film's conduction edge less the substrate's.", "work_of_separation_J_per_m2": "The energy to part the interface into two relaxed slabs, with the film still strained.", "shortest_distance_across_A": "The shortest distance between an atom of the substrate and one of the film.", "interface_dipole_eV": "How far joining raises the film's levels against the substrate's, from where a common vacuum level puts them."}, "search": ["GeSb₂Te₄ ends, before relaxing and in one cell of its face, in Te, Sb at 1.7 Å", "C ends, before relaxing and in one cell of its face, in C, C at 0.5 Å, C at 2.1 Å, C at 2.6 Å", "the far face of C, away from the interface, is capped with hydrogen, which the count of atoms includes"], "other_endings": [], "bonding": null, "structure": {"cell_A": [[4.26, 0.0, 0.0], [-2.13, 3.689, 0.0], [0.0, 0.0, 53.76]], "symbols": "Te Sb Te Ge Te Sb Te Te Sb Te Ge Te Sb Te C C C C C C C C C C C C C C H C C C C C C C C C C C C C C H C C C C C C C C C C C C C C H", "substrate_atoms": 14, "positions_from_the_learned_potential_A": [[0.0, 2.46, 6.57], [2.14, 1.23, 8.27], [0.0, 0.0, 10.28], [-0.0, 2.46, 11.93], [2.13, 1.23, 13.62], [2.13, 3.69, 15.63], [-0.0, 2.46, 17.33], [2.13, 1.23, 20.28], [0.0, 0.0, 21.98], [0.0, 2.46, 23.99], [2.13, 1.23, 25.68], [-2.13, 3.69, 27.31], [-0.03, 2.46, 29.32], [2.1, 1.24, 31.3], [4.22, 0.01, 46.09], [2.8, 2.47, 45.61], [2.8, 2.47, 44.06], [1.38, 0.01, 43.55], [1.38, 0.01, 42.01], [4.22, 0.01, 41.49], [4.22, 0.01, 39.95], [2.8, 2.47, 39.43], [2.8, 2.47, 37.89], [1.38, 0.01, 37.37], [1.37, 0.0, 35.82], [4.22, 0.01, 35.31], [4.22, 0.01, 33.65], [2.77, 2.43, 33.27], [4.22, 0.01, 47.19], [2.09, 1.24, 46.09], [2.8, 0.01, 45.61], [2.8, 0.01, 44.06], [3.51, 1.24, 43.55], [3.51, 1.24, 42.01], [2.09, 1.24, 41.49], [2.09, 1.24, 39.95], [2.8, 0.01, 39.43], [2.8, 0.01, 37.89], [3.51, 1.24, 37.37], [3.51, 1.24, 35.82], [2.09, 1.24, 35.35], [2.09, 1.24, 33.85], [2.78, 0.05, 33.27], [2.09, 1.24, 47.19], [-0.04, 2.47, 46.09], [0.67, 1.24, 45.61], [0.67, 1.24, 44.06], [1.38, 2.47, 43.55], [1.38, 2.47, 42.01], [-0.04, 2.47, 41.49], [-0.04, 2.47, 39.95], [0.67, 1.24, 39.43], [0.67, 1.24, 37.89], [1.38, 2.47, 37.37], [1.37, 2.47, 35.82], [-0.04, 2.47, 35.31], [-0.04, 2.47, 33.64], [0.71, 1.24, 33.27], [-0.04, 2.47, 47.19]], "relaxed_positions_A": [[0.0, 2.46, 6.57], [2.14, 1.23, 8.27], [0.0, 0.0, 10.28], [0.0, 2.46, 11.93], [2.13, 1.23, 13.62], [2.13, 3.69, 15.63], [0.0, 2.46, 17.33], [2.13, 1.23, 20.28], [0.0, 0.0, 21.98], [0.0, 2.46, 23.99], [2.13, 1.23, 25.68], [-2.06, 3.65, 27.35], [-0.07, 2.48, 29.4], [2.1, 1.23, 31.2], [4.21, 0.02, 46.05], [2.79, 2.48, 45.57], [2.79, 2.48, 44.02], [1.37, 0.02, 43.51], [1.37, 0.02, 41.97], [4.21, 0.02, 41.45], [4.21, 0.02, 39.91], [2.79, 2.48, 39.39], [2.79, 2.48, 37.85], [1.37, 0.02, 37.33], [1.37, 0.02, 35.78], [4.21, 0.02, 35.27], [4.21, 0.02, 33.63], [2.76, 2.45, 33.24], [4.21, 0.02, 47.15], [2.08, 1.25, 46.05], [2.79, 0.02, 45.57], [2.79, 0.02, 44.02], [3.5, 1.25, 43.51], [3.5, 1.25, 41.97], [2.08, 1.25, 41.45], [2.08, 1.25, 39.91], [2.79, 0.02, 39.39], [2.79, 0.02, 37.85], [3.5, 1.25, 37.33], [3.5, 1.25, 35.78], [2.08, 1.25, 35.3], [2.08, 1.25, 33.78], [2.77, 0.05, 33.24], [2.08, 1.25, 47.15], [-0.05, 2.48, 46.05], [0.66, 1.25, 45.57], [0.66, 1.25, 44.02], [1.37, 2.48, 43.51], [1.37, 2.48, 41.97], [-0.05, 2.48, 41.45], [-0.05, 2.48, 39.91], [0.66, 1.25, 39.39], [0.66, 1.25, 37.85], [1.37, 2.48, 37.33], [1.37, 2.49, 35.78], [-0.05, 2.48, 35.27], [-0.05, 2.48, 33.61], [0.69, 1.25, 33.24], [-0.05, 2.48, 47.15]], "largest_force_eV_per_A": 0.143}, "spins_of_the_dangling_bonds": ["from a start with parallel spins, and in our DFT code's spheres, the 3 atoms with dangling bonds on C's joining face keep 0.09 to 0.20 µB, of both signs, when it's bare, and 0.00 to 0.09 µB in the joined cell", "spin on the dangling bonds of its joining face lowers C's bare slab by 0.41 J/m², once it's relaxed again", "starting the dangling bonds with spin lowers the joined cell by 0.05 J/m²"], "notes_on_the_results": {"warnings": ["The joined cell's net moment isn't a whole number, so some of its states are partly filled in r²SCAN, and the offsets depend on how.", "Spin–orbit coupling may close or invert GeSb₂Te₄'s gap, so its edges may be out by a few tenths of an eV.", "Alone, the slab of C has states deep in its gap, as a face that isn't fully reconstructed does. Its bare levels, the dipole and the work may therefore be far from a real surface's, and so may the line-up where the crystals hardly bond.", "The dangling bonds' spins were started only in the collinear ways that the method names, on structures that were found without them. r²SCAN often favours magnetism too much, and the real face may have none.", "The comparison with measurements had no search of the whole zone, and took every spin–orbit shift from r²SCAN, so it doesn't test how the edges of GeSb₂Te₄ are found here."], "why_null": "Values of work_of_separation_J_per_m2, interface_dipole_eV, valence_offset_eV, conduction_offset_eV, shortest_distance_across_A, alignment and bonding that aren't known to be sound are left out."}, "run_times": ["structure search with the learned potential PET-MAD and D3 (59 atoms): 260 s on 16 vCPUs (AMD EPYC).", "r²SCAN+rVV10 potentials and edges of a bulk crystal in our DFT code, 2 runs (2 to 7 atoms): 7 to 18 s each on 16 vCPUs (AMD EPYC, Intel Xeon).", "HSE06 band edges of a bulk crystal in our DFT code, 2 runs (2 to 7 atoms): 4 to 31 s each on 16 vCPUs (AMD EPYC).", "r²SCAN+rVV10 relaxation of a slab in our DFT code, 3 runs (14 to 59 atoms): 24 to 172 s each on 16 vCPUs (Intel Xeon).", "r²SCAN+rVV10 single point of a slab in our DFT code, 3 runs (14 to 59 atoms): 9 to 36 s each on 16 vCPUs (AMD EPYC).", "r²SCAN+rVV10 single point of a slab, from further starts of its spins, in our DFT code, 3 runs (45 to 59 atoms): 14 to 114 s each on 16 vCPUs (AMD EPYC).", "r²SCAN+rVV10 relaxation of a slab, from further starts of its spins, in our DFT code (45 atoms): 45 s on 16 vCPUs (AMD EPYC).", "HSE06 band edges of GeSb₂Te₄, at listed points and over the zone, in our DFT code (7 atoms): 35 s on 16 vCPUs (Intel Xeon).", "HSE06 band edges of GeSb₂Te₄ over the zone, without and with spin–orbit coupling, each started from r²SCAN, in our DFT code (7 atoms): 131 s on 16 vCPUs (Intel Xeon).", "HSE06 band edges of C, at listed points and over the zone, in our DFT code (2 atoms): 6 s on 16 vCPUs (AMD EPYC)."]}